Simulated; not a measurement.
{"material": "I4/mcm Ba₃SiO₅(110) on P6₃mc ZnO(11-20)", "family": "junctions of semiconductors and insulators", "design": {"substrate": "ZnO", "film": "Ba3SiO5", "fit": 1}, "method": "One abrupt interface between two stoichiometric slabs in vacuum, at 0 K, with the film strained to the substrate. Indices are on the axes of each space group's standard setting. Each crystal was relaxed beforehand in r²SCAN+rVV10 in VASP. The learned potential PET-MAD ranked its faces and endings, and with D3 chose the arrangement, and but for magnetic metals and some other magnets set the film's thinning and inner displacements and each slab's far face, which DFT holds as they are. r²SCAN+rVV10 in our DFT code (PAW, 480 eV, dipole correction) relaxed up to 6 Å on each side of the interface, and the same atoms of each slab alone, for up to three pairs of endings. The values are those of the pair with the highest work of separation less the cost of its two cuts, which is the potential's less what the bare slabs gain in DFT. Band edges are those of the unstrained bulk crystals in HSE06, plus any spin–orbit shift from r²SCAN in VASP, lined up by the atoms' potentials in each slab's middle, and followed to the interface along any field there.", "check_against_measurements": {"summary": "The valence offsets were compared with published measurements on 103 pairs, whatever face was measured, and the conduction offsets on 40, many of them derived from measured gaps. They were 0.91 and 0.93 eV off (root mean square). Half of the valence offsets were within 0.38 eV, but 19 missed by over 1 eV, and the worst by 3.9 eV. Sorted afterwards, those with a face that is said to be made neutral by a partly filled plane, or with a warning of a field, did no better than predicting no change, and those with a gap of over 6 eV were about 1.2 eV off. The work and the dipole are unchecked. About a fifth of the library was added after this comparison: most of its magnets, ordered alloys and semimetals, every crystal of over 24 atoms, and those with Pr, Nd or a noble gas.", "properties": {"valence offset": {"bar": "missed, with a mean error in a change of 0.92 eV, against a bar of 0.35 and 1.76 for predicting no change", "least_change_taken_as_resolved": "0.95 eV"}, "conduction offset": {"bar": "missed, with a mean error in a change of 0.70 eV, against a bar of 0.35 and 1.42 for predicting no change", "least_change_taken_as_resolved": "0.95 eV"}}}, "known_limit": "Our DFT code often warns that a k-mesh, which is shifted off Γ, lacks the crystal's symmetry. For 107 bulk crystals with that warning, the HSE06 gaps were within 0.1 eV of VASP's. Its effect on the slabs is untested.", "warnings": ["Nothing tests how far the two crystals would react in time, or whether this interface could be grown. Other faces, endings or oxygen contents can give very different values."], "substrate": {"formula": "ZnO", "space_group": "P6_3mc", "lattice_lengths_A": [3.232, 3.232, 5.202], "face": "(11-20)", "cells_in_the_ending": 1, "outer_planes_before_relaxing": "Zn₂O₂, Zn₂O₂ at 1.6 Å", "on_the_relaxed_bare_face": "each element's outermost atom lies at a depth of 0.0 Å for O and 0.2 Å for Zn", "hse06_gap_eV": 2.52, "r2scan_rvv10_gap_without_spin_orbit_coupling_eV": 1.19, "spin_orbit_coupling_included": true, "bare_ionisation_energy_eV": 7.14, "bare_electron_affinity_eV": 4.62}, "film": {"formula": "Ba3SiO5", "space_group": "I4/mcm", "lattice_lengths_A": [7.252, 7.252, 11.241], "face": "(110)", "cells_in_the_ending": 1, "outer_planes_before_relaxing": "Ba₂O₂, Ba at 0.7 Å, O₂ at 1.3 Å, Ba₂Si₂O₄ at 2.6 Å", "on_the_relaxed_bare_face": "each element's outermost atom lies at a depth of 0.0 Å for O, 0.1 Å for Ba and 2.5 Å for Si", "note": "The lattice lengths are the unstrained crystal's, and the bare levels the strained film's.", "hse06_gap_eV": 4.94, "r2scan_rvv10_gap_without_spin_orbit_coupling_eV": 3.93, "spin_orbit_coupling_included": true, "bare_ionisation_energy_eV": 4.65, "bare_electron_affinity_eV": -0.29}, "fit": "1 cell of Ba₃SiO₅(110) on 2 of ZnO(11-20), with [1-1-1] along [1-101], in 58.2 Å² and 184 atoms; the film is strained by +1.5% and −0.4% in the plane and −0.2% along its normal", "values": {"valence_offset_eV": 0.41, "conduction_offset_eV": 2.83, "work_of_separation_J_per_m2": 1.57, "shortest_distance_across_A": 1.91, "interface_dipole_eV": -2.08, "alignment": "staggered (type II), with the lower conduction edge in ZnO and the higher valence edge in Ba₃SiO₅"}, "standard_errors": {}, "definitions": {"valence_offset_eV": "The film's valence edge less the substrate's.", "conduction_offset_eV": "The film's conduction edge less the substrate's.", "work_of_separation_J_per_m2": "The energy to part the interface into two relaxed slabs, with the film still strained.", "shortest_distance_across_A": "The shortest distance between an atom of the substrate and one of the film.", "interface_dipole_eV": "How far joining raises the film's levels against the substrate's, from where a common vacuum level puts them."}, "search": ["the learned potential PET-MAD, with D3's dispersion, relaxed 32 placings of 3 pairs of endings, and has a work of separation of 1.58 J/m² for this one", "ZnO ends, before relaxing and in one cell of its face, in Zn₂O₂, Zn₂O₂ at 1.6 Å", "Ba₃SiO₅ ends, before relaxing and in one cell of its face, in Ba₂O₂, Ba at 0.7 Å, O₂ at 1.3 Å, Ba₂Si₂O₄ at 2.6 Å"], "other_endings": ["in the same DFT with Ba₃SiO₅ ending in Ba, O₂ at 0.6 Å, Ba₂Si₂O₄ at 1.9 Å, which ranks 0.23 J/m² behind: valence offset +0.74 eV, conduction offset +3.15 eV, dipole −2.01 eV and work of separation 1.35 J/m², with a bare ionisation energy of 4.40 eV for Ba₃SiO₅ and O–Zn nearest across (its joined cell's furthest atom, of O, moved 1.11 Å)", "in the same DFT with Ba₃SiO₅ ending in BaO, Ba at 0.7 Å, O₂ at 1.3 Å, Ba₂Si₂O₄ at 2.6 Å (the cut goes through a plane of Ba₂O₂, and leaves it partly filled, with BaO), which ranks 0.54 J/m² behind: valence offset +1.40 eV, conduction offset +3.82 eV, dipole −1.49 eV and work of separation 1.01 J/m², with a bare ionisation energy of 4.25 eV for Ba₃SiO₅ and O–Zn nearest across (its joined cell's furthest atom, of O, moved 0.53 Å; less sure, for charge in r²SCAN's own bands)"], "bonding": "shortest distance across 1.91 Å (O–Zn, the film's atom first); contacts within 1.17 times their covalent radii and 0.7 Å of both atoms' shortest: O–Zn 3.4 per nm² at 1.91 Å, Ba–O 5.2 per nm² at 2.52–2.66 Å", "structure": {"cell_A": [[5.202, 5.598, 0.0], [-5.202, 5.598, 0.0], [0.0, 0.0, 56.0]], "symbols": "Zn Zn O O Zn Zn O O Zn Zn O O Zn Zn O O Zn Zn O O Zn Zn O O Zn Zn O O Zn Zn O O Zn Zn O O Zn Zn O O Zn Zn O O Zn Zn O O Zn Zn O O Zn Zn O O Zn Zn O O Zn Zn O O Zn Zn O O Zn Zn O O Zn Zn O O Zn Zn O O Zn Zn O O Zn Zn O O Zn Zn O O Zn Zn O O Zn Zn O O Zn Zn O O Zn Zn O O Zn Zn O O Ba O O Ba Ba Si Si O O O O O O Ba Ba Ba O O Ba O O Ba Ba Si Si O O O O O O Ba Ba Ba O O Ba O O Ba Ba Si Si O O O O O O Ba Ba Ba O O Ba O O Ba Ba Si Si O O O O O O Ba Ba Ba O O", "substrate_atoms": 112, "positions_from_the_learned_potential_A": [[-0.14, 0.71, 6.98], [2.47, 4.9, 6.98], [-1.96, 6.58, 6.73], [0.64, 4.63, 6.73], [-0.0, 3.69, 8.3], [-2.6, 7.51, 8.3], [3.23, 3.76, 8.35], [0.63, 1.84, 8.35], [-0.01, 0.92, 9.98], [2.59, 4.68, 9.98], [-1.98, 6.55, 9.95], [0.62, 4.65, 9.95], [0.0, 3.73, 11.57], [-2.6, 7.46, 11.57], [3.23, 3.73, 11.57], [0.63, 1.87, 11.57], [0.0, 0.93, 13.19], [2.6, 4.66, 13.19], [-1.97, 6.53, 13.19], [0.63, 4.66, 13.19], [0.0, 3.73, 14.8], [-2.6, 7.46, 14.8], [3.23, 3.73, 14.8], [0.63, 1.87, 14.8], [0.0, 0.93, 16.42], [2.6, 4.66, 16.42], [-1.97, 6.53, 16.42], [0.63, 4.66, 16.42], [0.0, 3.73, 18.04], [-2.6, 7.46, 18.04], [3.23, 3.73, 18.04], [0.63, 1.87, 18.04], [0.0, 0.93, 19.65], [2.6, 4.66, 19.65], [-1.97, 6.53, 19.65], [0.63, 4.66, 19.65], [0.0, 3.73, 21.27], [-2.6, 7.46, 21.27], [3.23, 3.73, 21.27], [0.63, 1.87, 21.27], [0.01, 0.91, 22.87], [2.59, 4.65, 22.88], [-1.97, 6.51, 22.86], [0.62, 4.65, 22.9], [-0.0, 3.73, 24.54], [-2.6, 7.47, 24.43], [3.22, 3.73, 24.49], [0.63, 1.87, 24.47], [0.02, 0.91, 26.08], [2.59, 4.7, 26.11], [-1.98, 6.54, 26.08], [0.6, 4.66, 26.18], [0.05, 3.79, 27.87], [-2.71, 7.77, 27.35], [3.26, 3.81, 27.67], [0.65, 1.88, 27.64], [-0.14, 6.31, 6.98], [-2.74, 4.9, 6.98], [3.24, 6.58, 6.73], [0.64, 10.23, 6.73], [-0.0, 9.29, 8.3], [2.6, 7.51, 8.3], [-1.97, 3.76, 8.35], [0.63, 7.44, 8.35], [-0.01, 6.51, 9.98], [-2.61, 4.68, 9.98], [3.22, 6.55, 9.95], [0.62, 10.25, 9.95], [0.0, 9.33, 11.57], [2.6, 7.46, 11.57], [-1.97, 3.73, 11.57], [0.63, 7.46, 11.57], [0.0, 6.53, 13.19], [-2.6, 4.66, 13.19], [3.23, 6.53, 13.19], [0.63, 10.26, 13.19], [0.0, 9.33, 14.8], [2.6, 7.46, 14.8], [-1.97, 3.73, 14.8], [0.63, 7.46, 14.8], [0.0, 6.53, 16.42], [-2.6, 4.66, 16.42], [3.23, 6.53, 16.42], [0.63, 10.26, 16.42], [0.0, 9.33, 18.04], [2.6, 7.46, 18.04], [-1.97, 3.73, 18.04], [0.63, 7.46, 18.04], [0.0, 6.53, 19.65], [-2.6, 4.66, 19.65], [3.23, 6.53, 19.65], [0.63, 10.26, 19.65], [0.0, 9.33, 21.27], [2.6, 7.46, 21.27], [-1.97, 3.73, 21.27], [0.63, 7.46, 21.27], [0.0, 6.52, 22.87], [-2.61, 4.65, 22.89], [3.24, 6.51, 22.84], [0.62, 10.24, 22.91], [-0.0, 9.34, 24.55], [2.59, 7.49, 24.37], [-1.99, 3.75, 24.52], [0.62, 7.46, 24.48], [-0.02, 6.52, 26.09], [-2.61, 4.69, 26.16], [3.26, 6.53, 25.98], [0.63, 10.25, 26.19], [-0.04, 9.39, 27.89], [2.47, 7.71, 27.21], [-1.97, 3.73, 27.75], [0.66, 7.48, 27.63], [2.8, 3.98, 49.27], [-2.35, 5.74, 48.86], [2.75, 7.8, 48.86], [-0.62, 3.95, 47.74], [1.02, 9.59, 47.74], [2.78, 6.7, 47.69], [-2.38, 6.84, 47.69], [-1.12, 7.93, 47.72], [1.51, 5.61, 47.72], [1.54, 2.31, 47.75], [4.06, 5.64, 47.75], [2.79, 7.57, 46.28], [-2.4, 5.97, 46.28], [2.8, 3.97, 45.72], [0.2, 1.18, 45.11], [0.2, 6.77, 45.12], [0.27, 9.57, 45.16], [0.13, 3.97, 45.16], [-2.4, 3.97, 44.41], [2.83, 5.78, 43.82], [-2.44, 7.76, 43.82], [-0.5, 9.56, 42.5], [0.9, 3.98, 42.5], [-2.41, 6.78, 42.5], [2.81, 6.77, 42.5], [-1.1, 2.18, 42.5], [-3.71, 5.78, 42.5], [1.47, 7.72, 42.51], [-1.08, 5.82, 42.5], [-2.43, 7.76, 41.19], [2.83, 5.79, 41.19], [-2.4, 3.97, 40.64], [0.2, 6.77, 39.94], [0.2, 1.17, 39.95], [0.2, 3.97, 39.94], [0.2, 9.57, 39.94], [2.8, 3.97, 39.25], [-2.37, 5.78, 38.7], [2.77, 7.76, 38.7], [-0.5, 3.96, 37.38], [0.9, 9.58, 37.38], [2.79, 6.78, 37.38], [-2.39, 6.77, 37.38], [-1.1, 7.77, 37.38], [1.49, 5.78, 37.38], [1.47, 2.12, 37.39], [4.13, 5.82, 37.38], [2.77, 7.76, 36.07], [-2.37, 5.79, 36.07], [2.8, 3.97, 35.52], [0.19, 1.18, 34.81], [0.2, 6.76, 34.82], [0.15, 9.57, 34.82], [0.25, 3.95, 34.83], [-2.4, 3.97, 34.15], [2.81, 5.76, 33.5], [-2.39, 7.83, 33.45], [-0.55, 9.57, 32.21], [0.99, 3.96, 32.18], [-2.4, 6.68, 32.28], [2.8, 6.86, 32.28], [-1.08, 2.23, 32.36], [-3.74, 5.74, 32.42], [1.47, 7.82, 32.37], [-1.08, 5.72, 32.41], [-2.4, 7.39, 30.81], [2.79, 6.08, 30.86], [-2.37, 4.0, 30.34], [0.23, 6.74, 29.99], [0.13, 1.1, 29.96], [0.11, 4.16, 29.75], [0.43, 9.74, 29.72]], "relaxed_positions_A": [[-0.14, 0.71, 6.98], [2.47, 4.9, 6.98], [-1.96, 6.58, 6.73], [0.64, 4.63, 6.73], [-0.0, 3.69, 8.3], [-2.6, 7.51, 8.3], [3.23, 3.76, 8.35], [0.63, 1.84, 8.35], [-0.01, 0.92, 9.98], [2.59, 4.68, 9.98], [-1.98, 6.55, 9.95], [0.62, 4.65, 9.95], [0.0, 3.73, 11.57], [-2.6, 7.46, 11.57], [3.23, 3.73, 11.57], [0.63, 1.87, 11.57], [0.0, 0.93, 13.19], [2.6, 4.66, 13.19], [-1.97, 6.53, 13.19], [0.63, 4.66, 13.19], [0.0, 3.73, 14.8], [-2.6, 7.46, 14.8], [3.23, 3.73, 14.8], [0.63, 1.87, 14.8], [0.0, 0.93, 16.42], [2.6, 4.66, 16.42], [-1.97, 6.53, 16.42], [0.63, 4.66, 16.42], [0.0, 3.73, 18.04], [-2.6, 7.46, 18.04], [3.23, 3.73, 18.04], [0.63, 1.87, 18.04], [0.0, 0.93, 19.65], [2.6, 4.66, 19.65], [-1.97, 6.53, 19.65], [0.63, 4.66, 19.65], [0.0, 3.73, 21.27], [-2.6, 7.46, 21.27], [3.23, 3.73, 21.27], [0.63, 1.87, 21.27], [0.01, 0.91, 22.87], [2.59, 4.65, 22.88], [-1.97, 6.51, 22.86], [0.62, 4.65, 22.9], [-0.0, 3.73, 24.55], [-2.6, 7.48, 24.44], [3.22, 3.74, 24.49], [0.63, 1.87, 24.47], [0.02, 0.91, 26.09], [2.6, 4.7, 26.12], [-1.98, 6.54, 26.09], [0.61, 4.66, 26.18], [0.05, 3.8, 27.88], [-2.71, 7.78, 27.38], [3.27, 3.82, 27.68], [0.65, 1.88, 27.64], [-0.14, 6.31, 6.98], [-2.74, 4.9, 6.98], [3.24, 6.58, 6.73], [0.64, 10.23, 6.73], [-0.0, 9.29, 8.3], [2.6, 7.51, 8.3], [-1.97, 3.76, 8.35], [0.63, 7.44, 8.35], [-0.01, 6.51, 9.98], [-2.61, 4.68, 9.98], [3.22, 6.55, 9.95], [0.62, 10.25, 9.95], [0.0, 9.33, 11.57], [2.6, 7.46, 11.57], [-1.97, 3.73, 11.57], [0.63, 7.46, 11.57], [0.0, 6.53, 13.19], [-2.6, 4.66, 13.19], [3.23, 6.53, 13.19], [0.63, 10.26, 13.19], [0.0, 9.33, 14.8], [2.6, 7.46, 14.8], [-1.97, 3.73, 14.8], [0.63, 7.46, 14.8], [0.0, 6.53, 16.42], [-2.6, 4.66, 16.42], [3.23, 6.53, 16.42], [0.63, 10.26, 16.42], [0.0, 9.33, 18.04], [2.6, 7.46, 18.04], [-1.97, 3.73, 18.04], [0.63, 7.46, 18.04], [0.0, 6.53, 19.65], [-2.6, 4.66, 19.65], [3.23, 6.53, 19.65], [0.63, 10.26, 19.65], [0.0, 9.33, 21.27], [2.6, 7.46, 21.27], [-1.97, 3.73, 21.27], [0.63, 7.46, 21.27], [0.0, 6.52, 22.87], [-2.61, 4.65, 22.89], [3.24, 6.51, 22.84], [0.62, 10.24, 22.91], [-0.0, 9.33, 24.56], [2.59, 7.49, 24.38], [-1.98, 3.75, 24.52], [0.63, 7.46, 24.47], [-0.02, 6.52, 26.09], [-2.61, 4.7, 26.16], [3.25, 6.54, 26.0], [0.63, 10.25, 26.18], [-0.02, 9.4, 27.91], [2.46, 7.72, 27.24], [-1.96, 3.74, 27.74], [0.64, 7.49, 27.63], [2.81, 3.98, 49.26], [-2.34, 5.75, 48.85], [2.76, 7.8, 48.85], [-0.61, 3.95, 47.73], [1.03, 9.59, 47.73], [2.79, 6.7, 47.68], [-2.37, 6.85, 47.68], [-1.11, 7.93, 47.71], [1.52, 5.61, 47.71], [1.55, 2.31, 47.74], [4.07, 5.64, 47.74], [2.8, 7.57, 46.28], [-2.39, 5.97, 46.27], [2.81, 3.98, 45.71], [0.21, 1.18, 45.1], [0.21, 6.78, 45.11], [0.28, 9.57, 45.15], [0.14, 3.97, 45.15], [-2.39, 3.98, 44.4], [2.84, 5.79, 43.81], [-2.43, 7.76, 43.81], [-0.49, 9.56, 42.49], [0.91, 3.99, 42.49], [-2.4, 6.78, 42.49], [2.82, 6.77, 42.49], [-1.09, 2.18, 42.49], [-3.71, 5.78, 42.49], [1.48, 7.72, 42.5], [-1.07, 5.83, 42.49], [-2.42, 7.76, 41.18], [2.84, 5.79, 41.18], [-2.39, 3.97, 40.63], [0.21, 6.77, 39.93], [0.21, 1.18, 39.94], [0.21, 3.97, 39.93], [0.21, 9.57, 39.93], [2.81, 3.97, 39.24], [-2.36, 5.79, 38.69], [2.77, 7.76, 38.69], [-0.49, 3.96, 37.37], [0.91, 9.58, 37.37], [2.8, 6.78, 37.37], [-2.38, 6.77, 37.38], [-1.09, 7.78, 37.37], [1.5, 5.78, 37.37], [1.48, 2.12, 37.38], [4.13, 5.83, 37.37], [2.78, 7.76, 36.06], [-2.36, 5.79, 36.06], [2.81, 3.97, 35.51], [0.2, 1.18, 34.82], [0.21, 6.77, 34.82], [0.15, 9.58, 34.8], [0.27, 3.96, 34.82], [-2.39, 3.98, 34.15], [2.82, 5.74, 33.48], [-2.38, 7.85, 33.42], [-0.55, 9.57, 32.21], [0.99, 3.97, 32.2], [-2.39, 6.68, 32.27], [2.81, 6.87, 32.29], [-1.07, 2.24, 32.39], [-3.73, 5.74, 32.42], [1.48, 7.82, 32.39], [-1.07, 5.72, 32.43], [-2.39, 7.34, 30.78], [2.81, 6.13, 30.84], [-2.36, 3.99, 30.37], [0.25, 6.73, 30.0], [0.16, 1.12, 29.99], [0.11, 4.16, 29.75], [0.45, 9.76, 29.72]], "largest_force_eV_per_A": 0.012}, "run_times": ["structure search with the learned potential PET-MAD and D3 (184 atoms): 387 s on 16 vCPUs (Intel Xeon).", "r²SCAN+rVV10 potentials and edges of a bulk crystal in our DFT code, 2 runs (4 to 18 atoms): 4 to 9 s each on 16 vCPUs (AMD EPYC).", "HSE06 band edges of a bulk crystal in our DFT code, 2 runs (4 to 18 atoms): 13 to 22 s each on 16 vCPUs (Intel Xeon).", "r²SCAN+rVV10 relaxation of a slab in our DFT code, 7 runs (72 to 184 atoms): 43 to 558 s each on 16 vCPUs (AMD EPYC, Intel Xeon).", "r²SCAN+rVV10 single point of a slab in our DFT code, 7 runs (72 to 184 atoms): 52 to 483 s each on 16 vCPUs (AMD EPYC)."]}